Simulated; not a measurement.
{"material": "amorphous Si₉₄Ti₆ oxynitride with 28% N", "family": "silicate, aluminate and oxynitride glasses", "design": {"Al": 0, "Mg": 0, "Sr": 0, "La": 0, "Y": 0, "Sc": 0, "Ta": 0, "Ti": 6, "nitrogen": 28}, "nominal_atomic_percent": {"Si": 34.13, "Ti": 2.18, "O": 45.86, "N": 17.83}, "method": "One small cell of this glass, which a learned potential quenched from the melt. r²SCAN in the DFT code relaxed the atoms without spin, in a cell whose volume the potential had set, and HSE06 was run on the result. A gap lies between a cell's highest filled and lowest empty levels at Γ, so tail and defect states count. The formation energy is from the elements' crystals and O₂ and N₂ molecules, with no correction. The quench is many orders of magnitude faster than any real melt's, and the glass has no hydrogen or pores, so a deposited film may be denser or lighter. This composition may crystallise, unmix or lose nitrogen when it is really melted.", "check_against_measurements": "None of these values has been checked against measurements.", "atoms_in_the_cell": {"N": 14, "O": 37, "Si": 27, "Ti": 2}, "shows_crystalline_order": false, "formation_energy_ev_per_atom": -2.3, "r2scan_gap_ev": 1.576, "hse06_gap_ev": 2.693, "relaxation": {"converged": true, "steps": 7, "energy_change_ev": -0.175, "largest_force_left_ev_per_angstrom": 0.052}, "structure_from_the_learned_potential": {"cubic_cell_side_angstrom": 10.212, "positions_angstrom": {"N": [[7.24, 6.275, 2.409], [5.403, 7.938, 1.411], [5.001, 1.191, 7.943], [0.972, 8.729, 8.666], [4.276, 3.409, 5.109], [2.676, 0.802, 5.352], [1.47, 6.198, 0.047], [2.877, 8.674, 2.441], [1.671, 3.387, 4.191], [6.384, 4.509, 0.935], [3.111, 8.431, 9.823], [6.964, 2.889, 6.443], [4.58, 2.437, 0.316], [0.657, 10.119, 3.512]], "O": [[5.247, 5.949, 5.815], [5.73, 3.798, 8.58], [0.11, 9.893, 6.34], [6.049, 7.856, 4.291], [7.392, 1.863, 9.06], [4.319, 0.153, 0.701], [8.756, 0.682, 1.423], [2.604, 0.845, 9.091], [5.561, 1.172, 5.061], [1.663, 8.223, 5.373], [3.621, 1.842, 2.927], [9.091, 5.833, 0.594], [0.13, 2.501, 2.27], [2.344, 6.697, 7.567], [4.769, 5.252, 3.227], [1.171, 3.048, 6.745], [3.858, 4.977, 9.926], [8.717, 9.787, 8.516], [0.244, 7.817, 1.948], [7.779, 5.472, 6.849], [7.266, 6.528, 9.32], [6.133, 1.173, 2.273], [4.489, 8.711, 6.158], [6.659, 7.756, 7.007], [9.223, 3.738, 7.951], [8.413, 1.127, 3.718], [0.725, 5.595, 5.833], [1.116, 10.062, 0.862], [9.287, 3.759, 5.318], [0.084, 1.709, 9.009], [9.184, 7.523, 7.462], [6.628, 3.629, 3.753], [7.485, 9.036, 2.659], [2.24, 3.854, 1.429], [0.454, 5.234, 2.523], [1.568, 3.812, 9.125], [2.949, 5.998, 4.963]], "Si": [[0.255, 6.326, 1.3], [1.311, 9.07, 2.227], [1.907, 6.718, 5.965], [6.278, 2.396, 7.961], [1.302, 9.84, 5.165], [0.688, 3.993, 5.491], [7.736, 6.805, 7.759], [1.996, 7.349, 9.039], [9.822, 1.099, 2.858], [4.276, 5.127, 4.787], [3.919, 8.562, 1.16], [7.496, 0.398, 2.557], [4.154, 1.162, 9.439], [5.607, 7.555, 5.798], [7.461, 5.909, 0.66], [2.297, 4.698, 0.032], [1.129, 3.757, 2.603], [6.26, 4.86, 2.665], [3.035, 2.306, 4.439], [0.478, 3.082, 8.22], [9.859, 8.992, 7.651], [1.91, 9.703, 9.687], [5.934, 2.794, 5.038], [8.301, 3.983, 6.607], [5.155, 3.999, 10.077], [4.635, 1.474, 1.732], [6.421, 7.772, 2.687]], "Ti": [[8.802, 0.945, 9.641], [4.396, 0.322, 6.189]]}}, "structure_relaxed_by_dft": {"cubic_cell_side_angstrom": 10.212, "positions_angstrom": {"N": [[7.262, 6.272, 2.448], [5.428, 7.881, 1.398], [5.019, 1.22, 7.945], [0.978, 8.713, 8.662], [4.273, 3.404, 5.111], [2.678, 0.787, 5.341], [1.46, 6.161, 0.025], [2.922, 8.715, 2.474], [1.667, 3.389, 4.167], [6.38, 4.543, 0.955], [3.085, 8.386, 9.869], [6.959, 2.915, 6.453], [4.575, 2.441, 0.324], [0.651, 10.118, 3.497]], "O": [[5.204, 5.955, 5.849], [5.763, 3.816, 8.606], [0.101, 9.914, 6.339], [5.985, 7.851, 4.298], [7.422, 1.888, 9.064], [4.317, 0.145, 0.671], [8.759, 0.646, 1.434], [2.64, 0.79, 9.029], [5.567, 1.167, 5.071], [1.651, 8.215, 5.397], [3.633, 1.823, 2.929], [9.068, 5.922, 0.575], [0.095, 2.506, 2.277], [2.355, 6.697, 7.556], [4.79, 5.279, 3.249], [1.158, 3.005, 6.708], [3.866, 4.968, 9.946], [8.74, 9.815, 8.542], [0.301, 7.834, 1.903], [7.777, 5.489, 6.849], [7.217, 6.533, 9.317], [6.131, 1.156, 2.26], [4.471, 8.739, 6.182], [6.632, 7.774, 7.016], [9.251, 3.765, 7.934], [8.407, 1.13, 3.713], [0.729, 5.575, 5.865], [1.15, 10.086, 0.855], [9.284, 3.769, 5.308], [0.088, 1.729, 9.011], [9.146, 7.554, 7.492], [6.629, 3.615, 3.768], [7.475, 9.029, 2.711], [2.214, 3.815, 1.401], [0.431, 5.225, 2.486], [1.617, 3.783, 9.075], [2.925, 6.004, 4.919]], "Si": [[0.252, 6.344, 1.279], [1.358, 9.085, 2.217], [1.912, 6.702, 5.965], [6.284, 2.413, 7.971], [1.285, 9.82, 5.149], [0.687, 3.986, 5.48], [7.704, 6.817, 7.768], [1.995, 7.339, 9.039], [9.798, 1.082, 2.828], [4.262, 5.138, 4.791], [3.94, 8.507, 1.19], [7.492, 0.379, 2.58], [4.17, 1.16, 9.436], [5.577, 7.552, 5.813], [7.434, 5.957, 0.674], [2.302, 4.677, 0.018], [1.109, 3.759, 2.575], [6.274, 4.871, 2.684], [3.04, 2.305, 4.426], [0.495, 3.081, 8.188], [9.866, 9.001, 7.657], [1.935, 9.679, 9.687], [5.935, 2.8, 5.048], [8.311, 4.002, 6.605], [5.168, 3.998, 10.1], [4.629, 1.437, 1.714], [6.412, 7.756, 2.71]], "Ti": [[8.819, 0.969, 9.649], [4.389, 0.323, 6.184]]}}, "run_times": ["a learned potential's quench at 7 K/ps in LAMMPS, 4 melts to a run, 4 runs (397 to 402 atoms): 3,473 to 4,824 s each on 4 vCPUs (AMD EPYC, Intel Xeon).", "a learned potential's quench of 6 small cells in LAMMPS (80 atoms): 274 s on 4 vCPUs (AMD EPYC).", "r²SCAN relaxation, 6 runs (77 to 80 atoms): 13 to 149 s each on 16 vCPUs (AMD EPYC, Intel Xeon).", "r²SCAN single point, 6 runs (77 to 80 atoms): 5 to 17 s each on 16 vCPUs (AMD EPYC, Intel Xeon).", "HSE06 single point, 6 runs (77 to 80 atoms): 14 to 26 s each on 16 vCPUs (AMD EPYC, Intel Xeon)."]}